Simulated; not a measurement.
{"solid": "VCl2", "about": "A crystal that was calculated as a possible film or rival in conductors' atomic layer deposition. It may be unstable, or no solid at these temperatures. It was relaxed from a database's structure, with no shaking. No other forms were searched, so this needn't be the lowest or the usual one.", "method": "Plane-wave PAW DFT, with no Hubbard U or spin–orbit coupling. rev-vdW-DF2 made the structures, and the other functionals are single points on those. Each energy had a search for lower electronic states, and is extrapolated to no smearing. optB88-vdW is close kin to rev-vdW-DF2, so their agreement shows little, and RPBE has no dispersion, which leaves layered and molecular crystals strained or unbound. Every functional's thermal terms come from rev-vdW-DF2's harmonic phonons (by phonopy), at a fixed volume, with no electronic, magnetic or configurational entropy. Melting, sublimation and other changes of phase are ignored.", "lab_check": "This sort of solid hasn't been checked against measurements here.", "formation_in_eV_an_atom": {"from": "solid V and Cl₂ as an ideal gas at 1 bar", "static_energy": {"rev-vdW-DF2": -1.337, "r²SCAN+rVV10": -1.78, "optB88-vdW": -1.448, "RPBE": -1.146}, "agreement_on_that": "The methods agree on the sign, and range over 0.63 eV an atom, or 44% of their mean.", "enthalpy_at_298_K": {"rev-vdW-DF2": -1.323, "r²SCAN+rVV10": -1.766, "optB88-vdW": -1.434, "RPBE": -1.132}, "free_energy_at_200_°C": {"rev-vdW-DF2": -1.054, "r²SCAN+rVV10": -1.497, "optB88-vdW": -1.165, "RPBE": -0.864}, "free_energy_at_300_°C": {"rev-vdW-DF2": -1.0, "r²SCAN+rVV10": -1.443, "optB88-vdW": -1.111, "RPBE": -0.809}, "free_energy_at_400_°C": {"rev-vdW-DF2": -0.946, "r²SCAN+rVV10": -1.388, "optB88-vdW": -1.057, "RPBE": -0.755}}, "in_rev-vdW-DF2": {"space_group": "C2/m (12)", "begun_in": "P-3m1", "volume_in_Å³_an_atom": 20.75, "shortest_distances_in_Å": {"Cl–Cl": 3.373, "Cl–V": 2.457}, "structure": {"cell": {"a_Å": 6.722, "b_Å": 6.898, "c_Å": 3.602, "alpha": 74.864, "beta": 74.457, "gamma": 51.24}, "fractional_positions": "V 0.0000 0.0000 0.0000; Cl 0.2139 0.5465 0.1198; Cl 0.2861 0.9535 0.3802; V 0.5000 0.5000 0.5000; Cl 0.7139 0.0465 0.6198; Cl 0.7861 0.4535 0.8802"}, "phonons": {"atoms_in_the_supercell": 30, "highest_in_cm⁻¹_with_no_LO–TO_splitting": 316, "zero_point_energy_in_eV_an_atom": 0.037, "entropy_at_298_K_in_J/K_a_mole_of_formula_units": 89.3}}, "Kohn–Sham_gap_in_eV_on_the_k-mesh,_which_can_miss_the_band_edges_or_a_crossing": {"rev-vdW-DF2": 1.27, "r²SCAN+rVV10": 2.41, "optB88-vdW": 1.39, "RPBE": 1.46}, "moments_in_μB": {"rev-vdW-DF2": {"largest_on_an_atom": 2.5, "net_a_formula_unit": 0.0}, "r²SCAN+rVV10": {"largest_on_an_atom": 2.58, "net_a_formula_unit": 0.0}, "optB88-vdW": {"largest_on_an_atom": 2.51, "net_a_formula_unit": 0.0}, "RPBE": {"largest_on_an_atom": 2.53, "net_a_formula_unit": 0.0}}, "doubts": ["Only collinear magnetic orders that fit this cell were searched. Without a U these functionals describe such a salt's open d shells poorly."], "run_times": ["rev-vdW-DF2 relaxation of a crystal, 2 runs (6 atoms): 22 to 28 s each on 16 vCPUs (AMD EPYC, Intel Xeon).", "rev-vdW-DF2 single point, with a search for lower electronic states, 2 runs (6 atoms): 13 to 44 s each on 16 vCPUs (AMD EPYC).", "r²SCAN+rVV10 single point, with a search for lower electronic states (6 atoms): 53 s on 16 vCPUs (Intel Xeon).", "optB88-vdW single point, with a search for lower electronic states (6 atoms): 15 s on 16 vCPUs (AMD EPYC).", "RPBE single point, with a search for lower electronic states (6 atoms): 32 s on 16 vCPUs (Intel Xeon).", "rev-vdW-DF2 forces for phonopy's finite displacements, in the DFT code (30 atoms): 158 s on 16 vCPUs (Intel Xeon)."]}